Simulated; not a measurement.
{"subject": "Segregation of F to the Σ11 (113)[1-10] symmetric tilt boundary of Cu (fcc)", "series": ["Guests at the Σ11 (113)[1-10] symmetric tilt boundary of Cu (fcc), in which the guest changes", "F at the grain boundaries of Cu (fcc), in which the boundary changes", "F at the Σ11 (113)[1-10] symmetric tilt boundary of fcc metals, in which the host changes"], "method": "Plane-wave PAW r²SCAN, at a cutoff of 570 eV, with no spin–orbit coupling, zero-point energy or entropy. The periodic cell has 176 sites and one guest for every 0.85 nm² of the boundary, 9.8 Å from its images. Its size is fixed, and its second boundary, whose atoms are held, is 12.0 Å away. The learned potential PET-MAD proposed forms at the boundary from 47 starts. r²SCAN relaxed 6 of those forms, mostly the likeliest to be lowest. The perfect crystal, in a cell of 108 sites, was searched likewise. The starts had the guest both on sites and in holes, and an atom that it replaces goes to the perfect crystal. A guest beside a vacancy wasn't tried, and a large one may lie lower there. Relaxations ran to 0.015 eV/Å, looser than the program's default, on 4 k-points with a Gaussian smearing of 0.25 eV. Each energy is a single point on 30 k-points, at a smearing of 0.15 eV, with a search for lower electronic states, extrapolated to no smearing. In those the program solves a few k-points and interpolates to the rest, which isn't its default, and the search's trials take a coarser mesh. The other cells' meshes are about as dense. The other methods are such single points on r²SCAN's lowest structures, scaled to their own volume of Cu: PBEsol (510 eV, lengths × 0.9964) and RPBE (510 eV, lengths × 1.0269). Neighbours are an element's atoms up to 1.25 times as far as its nearest. A segregation energy is a form's energy less that of the guest's lowest form in the perfect crystal, so a negative one means that the boundary binds it. Whether the guest would dissolve or precipitate isn't tested.", "known_errors": "In our tests on 14 cases in metals, twice the area moved the lowest segregation energy by 0.04 eV on average (6% of the mean size, and at most 0.20 eV), and the change in the work of separation by 0.05 eV on average (5% of the mean size, and at most 0.39 eV). Harder searches on other potentials found a form over 0.05 eV lower, in the bulk or at the boundary, in none of 40 random cases, and on the faces in 1 of 40.", "lab_check": "This sort missed its lab check, of segregation energies in metals. Differences between guests' enthalpies in one metal were off by 0.43 eV, or 139% of their measured size. The median of three of our higher-energy boundaries stood for a polycrystal. Ours is the lowest site's energy at 0 K, while a measurement is made hot, and averages over many sites.", "clean_boundary": {"method": "r²SCAN", "crystal": "fcc", "sigma": 11, "disorientation_deg": 50.48, "energy_J_m2": 0.348, "excess_volume_A": 0.14, "work_of_separation_J_m2": 3.36, "roomiest_hole_radius_A": 1.92, "roomiest_hole_radius_in_the_bulk_A": 1.79, "repeat_in_coincidence_cells": 1, "found_by": "A search of 2,376 trials on interatomic potentials, ranked by the learned PET-MAD, varied the grains' slide, the boundary's number of atoms and its repeat, at the crystal's composition. r²SCAN relaxed the lowest candidates, and this is the lowest of those that ended soundly, or the simplest that ties with it."}, "in_the_perfect_crystal": [{"form": "in place of Cu", "r²SCAN": {"site_without_the_guest": {"neighbours": "12 Cu at a mean 2.53 Å", "Voronoi_volume_A3": 11.4}, "guest_off_that_site_A": 0.41, "guest_to_neighbours_A": {"Cu": [2.27, 2.3, 2.31, 2.34, 2.56, 2.56, 2.62, 2.62, 2.81, 2.83, 2.84]}, "guest_Voronoi_volume_A3": 11.7, "largest_move_of_the_host_A": 0.05, "guest_Bader_charge_e": -0.75}}, {"form": "interstitial", "r²SCAN": {"nearest_site_of_the_clean_cell_A": 1.54, "guest_to_neighbours_A": {"Cu": [1.92, 1.92, 1.93, 1.93]}, "guest_Voronoi_volume_A3": 9.8, "largest_move_of_the_host_A": 0.38, "guest_Bader_charge_e": -0.76, "above_the_lowest_eV": 0.9}}], "at_the_boundary": [{"form": "in place of Cu, 1.2 Å from the plane", "such_places_per_nm2": 18.87, "r²SCAN": {"site_without_the_guest": {"neighbours": "11 Cu at a mean 2.52 Å", "Voronoi_volume_A3": 11.8}, "guest_off_that_site_A": 0.57, "guest_to_neighbours_A": {"Cu": [2.09, 2.14, 2.33, 2.33, 2.61]}, "guest_Voronoi_volume_A3": 12.1, "largest_move_of_the_host_A": 0.14, "guest_Bader_charge_e": -0.76, "segregation_energy_eV": -0.47}}, {"form": "in place of Cu, on the plane (the roomiest site)", "such_places_per_nm2": 9.43, "r²SCAN": {"site_without_the_guest": {"neighbours": "12 Cu at a mean 2.57 Å", "Voronoi_volume_A3": 12.1}, "guest_off_that_site_A": 0.6, "guest_to_neighbours_A": {"Cu": [2.12, 2.12, 2.58, 2.59, 2.59, 2.6, 2.6, 2.61]}, "guest_Voronoi_volume_A3": 12.6, "largest_move_of_the_host_A": 0.07, "guest_Bader_charge_e": -0.75, "segregation_energy_eV": -0.18}}, {"form": "in place of Cu, 1.5 Å from the plane", "such_places_per_nm2": 18.87, "r²SCAN": {"site_without_the_guest": {"neighbours": "12 Cu at a mean 2.53 Å", "Voronoi_volume_A3": 11.5}, "guest_off_that_site_A": 0.73, "guest_to_neighbours_A": {"Cu": [2.17, 2.17, 2.21, 2.21, 2.54, 2.65, 2.67]}, "guest_Voronoi_volume_A3": 11.9, "largest_move_of_the_host_A": 0.13, "guest_Bader_charge_e": -0.76, "segregation_energy_eV": -0.15}}, {"form": "in place of Cu, 3.3 Å from the plane (the tightest site)", "such_places_per_nm2": 18.87, "r²SCAN": {"site_without_the_guest": {"neighbours": "12 Cu at a mean 2.52 Å", "Voronoi_volume_A3": 11.4}, "guest_off_that_site_A": 0.44, "guest_to_neighbours_A": {"Cu": [2.23, 2.25, 2.27, 2.53, 2.55, 2.57, 2.59, 2.61, 2.62]}, "guest_Voronoi_volume_A3": 11.6, "largest_move_of_the_host_A": 0.09, "guest_Bader_charge_e": -0.76, "segregation_energy_eV": -0.03}}, {"form": "interstitial, on the plane", "such_places_per_nm2": 9.43, "r²SCAN": {"nearest_site_of_the_clean_cell_A": 1.87, "guest_to_neighbours_A": {"Cu": [2.12, 2.12, 2.13, 2.13, 2.14, 2.14, 2.53, 2.53]}, "guest_Voronoi_volume_A3": 8.9, "largest_move_of_the_host_A": 0.26, "guest_Bader_charge_e": -0.79, "segregation_energy_eV": -0.02}}, {"form": "interstitial, on the plane", "such_places_per_nm2": 9.43, "r²SCAN": {"nearest_site_of_the_clean_cell_A": 1.57, "guest_to_neighbours_A": {"Cu": [2.02, 2.02, 2.02, 2.02, 2.02]}, "guest_Voronoi_volume_A3": 9.7, "largest_move_of_the_host_A": 0.45, "guest_Bader_charge_e": -0.78, "segregation_energy_eV": 0.1}}], "lowest_form": {"segregation_energy_eV": {"r²SCAN": -0.47, "PBEsol": -0.43, "RPBE": -0.4}, "agreement": "The methods agree on the sign. In r²SCAN, PBEsol and RPBE the boundary binds the guest. They span 0.07 eV, or 15% of the largest."}, "cohesion": {"method": "The cell is parted at the weakest cut that was found for the clean boundary (others may be as weak) by 13 Å of vacuum, with a dipole correction, and relaxed. The change in the work of separation is the guest's energy on the faces less that in its lowest form at the boundary (Rice and Wang's measure), so a positive one strengthens it and a negative one embrittles it. This is ideal brittle parting, with no plasticity, and it matters only as far as the guest gathers there. r²SCAN relaxed 6 of the potential's forms on the faces.", "lab_check": "This sort passed its lab check, of the sign of a guest's effect on cohesion in metals. Most of those measurements are loose, and the size of the change is unchecked.", "with_the_guest_in_its_lowest_form_on_or_just_under_either_face": {"form": "added, 1.5 Å beyond the outermost plane of a face", "r²SCAN": {"guest_to_neighbours_A": {"Cu": [1.92, 1.92]}, "largest_move_of_the_host_A": 0.14, "guest_Bader_charge_e": -0.72, "change_in_work_function_eV": 0.43, "segregation_energy_eV": -2.79}, "change_in_work_of_separation_eV_per_guest": {"r²SCAN": -2.32, "PBEsol": -2.44, "RPBE": -2.22}, "at_this_coverage": {"r²SCAN": {"J_m2": -0.44, "percent_of_the_clean_work": -13.0}}, "agreement": "The methods agree on the sign. In r²SCAN, PBEsol and RPBE it lowers the work of separation of the boundary. They span 0.22 eV, or 9% of the largest."}, "with_the_guest_left_where_that_cut_finds_it": {"form": "0.5 Å beyond the outermost plane of a face, with one Cu site left empty 1.6 Å away", "r²SCAN": {"site_without_the_guest": {"neighbours": "7 Cu at a mean 2.48 Å"}, "guest_off_that_site_A": 1.6, "guest_to_neighbours_A": {"Cu": [1.99, 1.99]}, "largest_move_of_the_host_A": 0.1, "guest_Bader_charge_e": -0.74, "change_in_work_function_eV": 0.12, "segregation_energy_eV": -2.08}, "change_in_work_of_separation_eV_per_guest": {"r²SCAN": -1.61, "PBEsol": -1.7, "RPBE": -1.56}, "at_this_coverage": {"r²SCAN": {"J_m2": -0.3, "percent_of_the_clean_work": -9.1}}, "agreement": "The methods agree on the sign. In r²SCAN, PBEsol and RPBE it lowers the work of this parting, which isn't the easiest. They span 0.14 eV, or 8% of the largest."}}, "structure": {"about": "The lowest form at the boundary, relaxed in r²SCAN, in Å, from the guest outwards. The boundary is normal to z.", "cell": [[5.057, -8.386, 0.0], [5.057, 8.386, 0.0], [0.0, 0.0, 24.006]], "atoms": "F 0.00 0.00 0.00; Cu 0.01 -0.54 2.02; Cu 0.01 1.91 0.95; Cu 1.30 1.42 -1.31; Cu -1.29 1.43 -1.32; Cu -2.55 -0.51 -0.29; Cu 2.56 -0.51 -0.29; Cu -1.26 -0.88 -2.41; Cu 1.27 -0.88 -2.41; Cu -1.28 -2.48 0.92; Cu 1.30 -2.48 0.92; Cu 0.00 -2.74 -1.27; Cu -2.54 1.79 0.92; Cu 2.56 1.78 0.91; Cu -2.54 -0.51 2.10; Cu 2.55 -0.51 2.10; Cu 0.00 1.03 -3.46; Cu -1.26 1.40 3.10; Cu 1.27 1.40 3.10; Cu -1.27 3.70 -0.29; Cu 1.28 3.70 -0.29; Cu -2.52 -2.77 -1.29; Cu 2.52 -2.77 -1.29; Cu 0.00 3.31 -2.41; Cu 0.01 -2.77 3.10; Cu -3.79 1.42 -1.29; Cu 3.80 1.42 -1.29; Cu 2.52 1.03 -3.47; Cu -2.53 1.03 -3.47; Cu -1.27 3.70 2.11; Cu 1.29 3.70 2.11; Cu -1.25 -0.87 4.20; Cu 1.26 -0.87 4.20; Cu -3.79 -0.88 -2.42; Cu 3.79 -0.88 -2.42; Cu -0.01 -1.25 -4.55; Cu 2.53 3.32 -2.42; Cu -2.53 3.32 -2.42; Cu 1.26 -3.15 -3.45; Cu -1.26 -3.15 -3.45; Cu -1.25 -4.69 -0.29; Cu 1.26 -4.69 -0.29; Cu -2.52 -2.78 3.12; Cu 2.54 -2.78 3.12; Cu -3.79 1.41 3.12; Cu 3.80 1.41 3.12; Cu -1.24 -4.70 2.11; Cu 1.27 -4.70 2.12; Cu 2.53 -1.26 -4.57; Cu -2.54 -1.26 -4.57; Cu 0.00 3.31 4.24; Cu 0.00 1.04 5.28; Cu 1.26 2.94 -4.57; Cu -1.27 2.94 -4.57; Cu 0.00 -5.07 -2.42; Cu 0.00 5.60 -1.30; Cu -3.79 -0.88 4.24; Cu 3.80 -0.87 4.24; Cu 1.26 0.66 -5.63; Cu -1.27 0.65 -5.63; Cu 2.52 1.04 5.28; Cu -2.52 1.04 5.28; Cu -2.52 3.32 4.24; Cu 2.53 3.32 4.24; Cu -1.25 5.97 0.91; Cu 1.27 5.97 0.91; Cu 1.26 -3.15 5.28; Cu -1.26 -3.15 5.28; Cu -1.27 5.22 -3.46; Cu 1.26 5.23 -3.46; Cu 0.01 5.61 3.11; Cu 0.00 -1.25 6.37; Cu 0.00 -5.07 4.24; Cu -0.01 -3.54 -5.62; Cu 0.01 -6.61 0.91; Cu 3.78 0.66 -5.62; Cu -3.80 0.66 -5.62; Cu 2.52 -1.25 6.37; Cu -2.53 -1.25 6.37; Cu 1.25 -1.64 -6.72; Cu -1.27 -1.64 -6.72; Cu 2.52 -3.54 -5.62; Cu -2.53 -3.54 -5.62; Cu 1.26 2.94 6.38; Cu -1.27 2.94 6.38; Cu -0.01 2.55 -6.72; Cu 1.26 -5.45 -4.56; Cu -1.27 -5.45 -4.56; Cu -0.01 4.85 -5.62; Cu 1.26 5.23 5.28; Cu -1.26 5.23 5.28; Cu 1.25 0.65 7.44; Cu -1.27 0.65 7.44; Cu 2.52 2.56 -6.72; Cu -2.54 2.56 -6.72; Cu -0.02 0.27 -7.77; Cu 3.78 -1.64 -6.72; Cu 0.01 7.88 -0.29; Cu -3.81 -1.64 -6.72; Cu 0.00 -7.35 -3.46; Cu 0.01 7.88 2.11; Cu 2.51 0.27 -7.77; Cu -2.55 0.27 -7.77; Cu -0.01 -3.54 7.44; Cu 3.78 0.65 7.44; Cu -3.80 0.65 7.44; Cu 0.00 7.13 -4.56; Cu 1.26 -5.45 6.38; Cu -1.27 -5.45 6.38; Cu 2.52 -3.54 7.44; Cu -2.54 -3.54 7.44; Cu 1.25 -1.64 8.53; Cu -1.28 -1.64 8.53; Cu 1.25 -3.92 -7.77; Cu -1.28 -3.92 -7.77; Cu -0.01 4.85 7.44; Cu -0.01 -5.83 -6.72; Cu -0.01 2.56 8.54; Cu 1.25 4.47 -7.77; Cu -1.28 4.47 -7.77; Cu 0.00 -7.35 5.29; Cu -0.02 -2.02 -8.89; Cu 1.25 2.18 -8.89; Cu -1.28 2.18 -8.89; Cu 2.52 2.55 8.54; Cu -2.54 2.55 8.54; Cu 2.51 -2.02 -8.89; Cu -2.55 -2.02 -8.89; Cu 3.78 -1.64 8.53; Cu -3.80 -1.64 8.54; Cu 0.00 7.13 6.39; Cu -0.02 0.27 9.58; Cu 2.51 0.27 9.58; Cu -2.54 0.27 9.58; Cu 1.24 -0.10 -9.90; Cu -1.29 -0.10 -9.90; Cu -0.01 -5.83 8.54; Cu 1.25 -3.92 9.58; Cu -1.28 -3.92 9.58; Cu 3.77 -0.10 -9.90; Cu -3.81 -0.10 -9.90; Cu 1.25 4.47 9.58; Cu -1.28 4.47 9.58; Cu -0.02 4.09 -9.90; Cu -0.02 -4.29 -9.90; Cu -0.02 -2.01 10.71; Cu 1.24 -6.21 -8.89; Cu -1.28 -6.21 -8.89; Cu -0.02 6.37 -8.89; Cu 1.25 2.18 10.71; Cu -1.28 2.18 10.71; Cu 2.51 4.09 -9.90; Cu -2.55 4.09 -9.90; Cu 2.51 -2.02 10.71; Cu -2.55 -2.02 10.71; Cu -0.02 -8.11 -7.77; Cu -0.02 1.82 -11.09; Cu 1.24 -2.37 -11.09; Cu -1.29 -2.37 -11.09; Cu 2.51 1.82 -11.09; Cu -2.55 1.82 -11.09; Cu 1.24 -0.10 11.72; Cu -1.29 -0.10 11.72; Cu 3.77 -0.10 11.72; Cu -3.81 -0.10 11.72; Cu -0.02 4.09 11.72; Cu 1.25 -6.21 10.71; Cu -1.28 -6.21 10.71; Cu -0.02 6.37 10.70; Cu -0.02 -4.29 11.72; Cu -0.02 -8.11 9.58; Cu 2.51 4.09 11.72; Cu -2.55 4.09 11.72; Cu 1.24 6.01 -11.09; Cu -1.29 6.01 -11.09; Cu -0.02 -6.56 -11.09"}, "run_times": ["relaxations with the learned potential PET-MAD, which propose the guest's sites, 3 runs (108 to 176 atoms): 140 to 451 s each on 16 vCPUs (AMD EPYC, Intel Xeon).", "r²SCAN relaxation, 5 runs (108 to 109 atoms): 110 to 409 s each on 8 vCPUs (AMD EPYC).", "r²SCAN single point, with a search for lower electronic states, in the DFT code, 5 runs (108 to 176 atoms): 37 to 82 s each on one H100.", "r²SCAN single point, with a search for lower electronic states, in the DFT code, 8 runs (109 to 177 atoms): 39 to 116 s each on one H200.", "PBEsol stresses of the perfect crystal, for its lattice, in the DFT code (1 atoms): 4 s on 16 vCPUs (AMD EPYC).", "PBEsol single point, with a search for lower electronic states, in the DFT code, 2 runs (108 atoms): 25 to 28 s each on one H100.", "RPBE stresses of the perfect crystal, for its lattice, in the DFT code (1 atoms): 5 s on 16 vCPUs (AMD EPYC).", "RPBE single point, with a search for lower electronic states, in the DFT code, 3 runs (108 to 176 atoms): 25 to 45 s each on one H100.", "r²SCAN relaxation, 11 runs (176 to 177 atoms): 12 to 19 s each on one H200.", "r²SCAN relaxation, 5 runs (176 to 177 atoms): 11 to 17 s each on one H100.", "PBEsol single point, with a search for lower electronic states, in the DFT code, 5 runs (176 to 177 atoms): 29 to 55 s each on one H200.", "RPBE single point, with a search for lower electronic states, in the DFT code, 4 runs (176 to 177 atoms): 31 to 46 s each on one H200."]}